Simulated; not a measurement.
{"formula": "SrPd4P6", "space_group": "C2/c", "property": "orbital make-up of the electronic states", "method": {"name": "r²SCAN, with Löwdin's projections of the states", "program": "our DFT code", "known_error": "In our tests on 61 crystals, our DFT code and VASP agreed within 0.05 eV on a centre and 1 point on a share nine times in ten, but another choice of orbitals often changes a share by 10 to 60% of itself, and typically moves a centre by 0.1 eV, or by 0.3 for an early metal's d and 0.7 for a metal's p."}, "notes": ["Our DFT code projects the states on free atoms' orbitals, made orthogonal by Löwdin's method, and our own script averages over energy, so counts and shares are approximate.", "A shell's centre is the mean energy of the middle 80% of its filled states, over all its element's atoms, and its marks are the means around their 10% and 90% points. Its count includes its share of the bonds, so a formally empty shell has one too.", "Energies are from the valence-band top, and states are counted down to −12 eV, or −17 for P 3p. A shell may have gaps between its marks, so its centre is a mean and needn't be a level. Weight in a distant band can pull a mark far out, and the centre too.", "The shares of the highest filled and the lowest empty state are means over any states that are degenerate with them. Those within 0.3 eV can differ, since a flatter band nearby can outweigh that state.", "The rest of the states lies in shells that aren't named, such as most elements' outer s, or in no orbital, as between the atoms. Most metals' empty p shells aren't projected on, so their neighbours' counts and shares take in part of that weight.", "The empty d shell of Sr is projected on for the shares, and not for the counts.", "The d shell of Sr is wide enough to take in part of the neighbours' states, so its weight in the filled states can be too high."], "caution": "The crystal's structure or ground state is in some doubt; see the notes after the results.", "values": {"filled_shells": {"Pd 4d": {"electrons_per_atom": 9.1, "centre_eV": -3.9, "lower_mark_eV": -5.9, "upper_mark_eV": -2.4}, "P 3p": {"electrons_per_atom": 3.6, "centre_eV": -3.79, "lower_mark_eV": -7.5, "upper_mark_eV": -0.9}}, "shares_within_0.3_eV_of_the_valence_band_top_percent": {"P 3p": 76, "Pd 4d": 11, "Sr 4d": 2, "the rest": 10}, "shares_within_0.3_eV_of_the_conduction_band_bottom_percent": {"P 3p": 40, "Pd 4d": 23, "Sr 4d": 3, "the rest": 34}, "shares_of_the_highest_filled_state_percent": {"P 3p": 79, "Pd 4d": 12, "Sr 4d": 1, "the rest": 9}, "shares_of_the_lowest_empty_state_percent": {"P 3p": 39, "Pd 4d": 23, "Sr 4d": 3, "the rest": 36}}, "structure": {"cell": {"a": 8.32, "b": 8.039, "c": 11.446, "beta": 90.55}, "sites": [["Sr", "4e", 0, 0.1268, 0.25], ["Pd", "4a", 0, 0, 0], ["Pd", "4b", 0, 0.5, 0], ["Pd", "8f", 0.2047, 0.1988, 0.7504], ["P", "8f", 0.1099, 0.475, 0.6954], ["P", "8f", 0.137, 0.2456, 0.9513], ["P", "8f", 0.2497, 0.1345, 0.5517]], "relaxed_in": "r²SCAN", "starting_structure": "a guess, made by putting other elements into another crystal's structure, and relaxing or resizing it with learned potentials"}, "ground_state": {"method": "r²SCAN", "program": "our DFT code", "energy_above_hull_meV_per_atom": 18, "magnetic_order": "none"}, "notes_on_the_results": {"notes": ["The remaining notes are on the crystal's structure and ground state.", "In r²SCAN, a gap as narrow as this crystal's is often half the real one, or less."]}, "run_times": {"this_property": ["Our DFT code, r²SCAN single point with density of states, 2 runs (22 atoms, 75 k-points, 500-point k-mesh for the density of states): 62 s to 1.8 min each on 16 vCPUs.", "Of these, the runs added for the analysis of the shells (methods run: r²SCAN) used 17 vCPU-minutes.", "Of these, the runs added for the analysis of the band edges (methods run: r²SCAN) used 29 vCPU-minutes.", "A calculation may also rest on runs that weren't added for it."]}}